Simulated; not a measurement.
{"property": "the segregation of a surface solute to a step, and its effect on the step's energy", "crystal": "fcc Cu", "terrace": "(100)", "step": "the step along [011]", "guest": "W", "series": ["Solutes at the step along [011] on Cu(100), by the guest", "W as a solute at steps, by the surface and its step"], "method": "Plane-wave PAW DFT in VASP 6.6.1, in r²SCAN+rVV10, PBEsol and RPBE, with the datasets Cu and W_sv (made for PBE), a cutoff of 400 eV and 0.3 eV of first-order Methfessel–Paxton smearing, from which the energies are extrapolated to none. In rVV10, b is 11.95. PBEsol relaxed the atoms, keeping their symmetry, until no force passed 0.013 eV/Å, with rough real-space projectors and 12 k-points in the whole zone. Each method's energy is a single point on that structure, stretched to the method's own bulk lattice, on 20 k-points in PBEsol and as dense a mesh in the others. The guest began with 6 μB (shared over all its dataset's valence electrons) in every run, with collinear spins, from a density without spin. The guest's moment is that within its PAW sphere. There is no spin–orbit, zero-point or thermal term. No reconstruction was tried, though some real faces and edges have one. The slab is a (9 -1 1) vicinal face of 81 atoms, about 6 layers thick with its lowest 39 atoms held, whose terraces are 11.4 Å wide. It has one guest in each 7.6 Å along the steps. All sites share that cell and k-mesh, and the single points have a dipole correction.", "definitions": "The guest took the place of one Cu atom in the top layer: in the terrace's middle, in the step's edge, or in its foot, which is the lower terrace's first bare row. It was also added against the step, where the next row would begin, and in each sort of hollow in the terrace's middle. Those slabs have one more Cu atom, which is counted at the bulk metal's energy, as if it came from a kink. Deeper sites, kinks and pairs of guests weren't tried, and any of them may lie lower. The binding is the lowest energy in the terrace's middle less the lowest at the step, so a positive one means that the guest gathers at steps. The ratio of occupancies is the Boltzmann factor of that alone, for dilute guests in equilibrium. The change in the step's energy is for moving one guest from the terraces to each 7.6 Å of step. Distances are PBEsol's, with the edge and the terrace's plane taken at the unrelaxed sites, and neighbours' coordinates are along the step, across it towards the lower terrace, and up from the terrace. A change in the work function is from the clean slab's, is converged only to about 0.04 eV, and is left out where a run's density hadn't settled enough for that.", "known_errors": "This method missed our check against 30 observations of whether a guest gathers at steps, which asked it to beat always guessing steps. The sign of r²SCAN+rVV10's binding was right in 27 of the 29 that it was run on, and PBEsol's and RPBE's in 28 of 30, exactly as many as by that guess. Every wrong sign was that of a binding within about 0.06 eV of zero, and r²SCAN+rVV10's for Fe in Pt compared unlike magnetic states. The test is weak: only two of the observed guests stay on terraces, several were seen as rows and not as single atoms, and it doesn't test the binding's size. Those counts are for our usual k-mesh. On a denser one, r²SCAN+rVV10's binding of S on Cu(100) goes from just under zero to 0.02 eV, which makes that sign wrong too. The cell's size is the largest numerical error that we found. In PBEsol tests of guests on Cu, Mo and Ru, terraces about 1.5 times as wide moved the binding by 0.01 to 0.12 eV, which is 5 to 40% of those over 0.1 eV. From five to seven layers, that of Cu in Mo ranged from 0.30 to 0.35 eV. From five to eight, that of In in Cu fell from 0.13 to 0.09 eV, though on a denser k-mesh only from 0.11 to 0.10. Denser meshes moved four guests' bindings by at most 0.02 eV (17%), but that of S on a thinner slab of Cu(100) from 0.03 to 0.06 eV. For 40 guests on Cu and Ag that we chose for their sensitivity to the mesh, one 1.4 times as dense each way as our usual one moved the bindings by a median of 0.03 eV and by at most 0.05 eV, and those over 0.1 eV by 4 to 30%. On Al, a mesh 1.7 times as dense each way as our usual one moved them by up to 0.05 eV, which took that of Ag from 0.25 to 0.20 eV (20%). Relaxing in each method moved those of In and O on Cu, which have no spin, by under 0.01 eV (5%). In r²SCAN+rVV10 it lowered that of Mo in Cu, whose moment differs between methods, by 0.03 eV (19%). Randomly moved starts found no lower site in four cases.", "binding_to_the_step_eV": {"r²SCAN+rVV10": 0.65, "PBEsol": 0.74, "RPBE": 0.67}, "agreement": "The methods agree on its sign, and their range is 13% of their mean.", "energies_relative_to_that_in_the_terrace_eV": {"in the edge": {"r²SCAN+rVV10": 0.27, "PBEsol": 0.33, "RPBE": 0.27}, "in the foot": {"r²SCAN+rVV10": -0.65, "PBEsol": -0.74, "RPBE": -0.67}, "added against the step": {"r²SCAN+rVV10": 0.91, "PBEsol": 1.09, "RPBE": 0.92}, "added on the terrace": {"r²SCAN+rVV10": 1.73, "PBEsol": 1.97, "RPBE": 1.61}}, "lowest_at_the_step": {"r²SCAN+rVV10": "in the foot", "PBEsol": "in the foot", "RPBE": "in the foot"}, "check_of_the_k_mesh": "On the relaxations' mesh, which is about 1.5 times as coarse each way, PBEsol's binding changes by +10 meV (1%), and its energies relative to the terrace by up to 78 meV.", "log10_of_the_ratio_of_the_best_step_site's_occupancy_to_the_best_terrace_site's": {"25 °C": {"r²SCAN+rVV10": 11.0, "PBEsol": 12.5, "RPBE": 11.3}, "200 °C": {"r²SCAN+rVV10": 6.9, "PBEsol": 7.9, "RPBE": 7.1}, "400 °C": {"r²SCAN+rVV10": 4.9, "PBEsol": 5.6, "RPBE": 5.0}}, "change_in_the_step's_energy_at_this_coverage_meV_per_ang": {"r²SCAN+rVV10": -86, "PBEsol": -98, "RPBE": -86}, "clean_step_energy_from_thicker_slabs_meV_per_ang": {"r²SCAN+rVV10": 71, "PBEsol": 65, "RPBE": 46}, "second_start_of_the_spin": "Where the guest kept a moment in r²SCAN+rVV10, that method began again from PBEsol's magnetic state, and the lower end counts. The two ends agreed within 0.01 eV.", "sites": [{"site": 1, "place": "in the terrace", "nearest_atoms": "4 Cu beneath the surface at 2.53 to 2.54 Å and 4 Cu of the terrace at 2.54 to 2.56 Å", "above_the_terrace's_plane_ang": -0.01, "energy_relative_to_that_in_the_terrace_eV": {"r²SCAN+rVV10": 0.0, "PBEsol": 0.0, "RPBE": 0.0}, "moment_muB": {"r²SCAN+rVV10": 1.4, "PBEsol": 0.0, "RPBE": 1.5}, "neighbours_from_the_guest_ang": ["Cu -1.27 1.25 -1.79", "Cu 1.27 1.25 -1.79", "Cu -1.27 -1.29 -1.77", "Cu 1.27 -1.29 -1.77", "Cu 2.54 -0.02 0.01", "Cu -2.54 -0.02 0.01", "Cu 0.00 2.54 0.00", "Cu 0.00 -2.56 0.01"]}, {"site": 2, "place": "in the edge", "nearest_atoms": "2 Cu beneath the surface at 2.50 Å, 1 Cu of the terrace at 2.50 Å, 2 Cu of the foot at 2.53 Å and 2 Cu of the edge at 2.55 Å", "beyond_the_edge_ang": -0.1, "above_the_edge_ang": -0.03, "energy_relative_to_that_in_the_terrace_eV": {"r²SCAN+rVV10": 0.27, "PBEsol": 0.33, "RPBE": 0.27}, "moment_muB": {"r²SCAN+rVV10": 1.8, "PBEsol": 1.0, "RPBE": 1.8}, "neighbours_from_the_guest_ang": ["Cu -1.27 -1.18 -1.79", "Cu 0.00 -2.50 -0.03", "Cu 1.27 -1.18 -1.79", "Cu -1.27 1.43 -1.66", "Cu 1.27 1.43 -1.66", "Cu 2.55 0.07 -0.03", "Cu -2.55 0.07 -0.03"]}, {"site": 3, "place": "in the foot", "nearest_atoms": "2 Cu of the edge at 2.52 Å, 2 Cu of the foot at 2.54 Å, 1 Cu of the terrace at 2.54 Å and 5 Cu beneath the surface at 2.57 to 2.62 Å", "beyond_the_edge_ang": 1.32, "above_the_edge_ang": -1.69, "energy_relative_to_that_in_the_terrace_eV": {"r²SCAN+rVV10": -0.65, "PBEsol": -0.74, "RPBE": -0.67}, "change_in_the_work_function_eV": {"PBEsol": 0.08}, "moment_muB": {"r²SCAN+rVV10": 0.5, "PBEsol": 0.0, "RPBE": 0.5}, "neighbours_from_the_guest_ang": ["Cu 1.29 -1.40 1.65", "Cu -1.29 -1.40 1.65", "Cu 0.00 2.53 -0.11", "Cu 2.54 -0.01 -0.01", "Cu -2.54 -0.01 -0.01", "Cu -1.28 1.22 -1.87", "Cu 1.28 1.22 -1.87", "Cu 1.27 -1.31 -1.85", "Cu -1.27 -1.31 -1.85", "Cu 0.00 -2.62 -0.10"]}, {"site": 4, "place": "added against the step", "nearest_atoms": "2 Cu of the foot at 2.44 Å, 2 Cu of the terrace at 2.49 Å and 1 Cu of the edge at 2.50 Å", "beyond_the_edge_ang": 2.44, "above_the_edge_ang": -0.1, "energy_relative_to_that_in_the_terrace_eV": {"r²SCAN+rVV10": 0.91, "PBEsol": 1.09, "RPBE": 0.92}, "change_in_the_work_function_eV": {"PBEsol": -0.21}, "moment_muB": {"r²SCAN+rVV10": 2.2, "PBEsol": 1.6, "RPBE": 2.1}, "neighbours_from_the_guest_ang": ["Cu -1.33 -1.17 -1.68", "Cu 1.33 -1.17 -1.68", "Cu -1.29 1.37 -1.63", "Cu 1.29 1.37 -1.63", "Cu 0.00 -2.50 0.02"]}, {"site": 5, "place": "added on the terrace", "nearest_atoms": "4 Cu of the terrace at 2.42 Å", "above_the_terrace's_plane_ang": 1.56, "energy_relative_to_that_in_the_terrace_eV": {"r²SCAN+rVV10": 1.73, "PBEsol": 1.97, "RPBE": 1.61}, "change_in_the_work_function_eV": {"PBEsol": -0.38}, "moment_muB": {"r²SCAN+rVV10": 2.4, "PBEsol": 1.8, "RPBE": 2.4}, "neighbours_from_the_guest_ang": ["Cu 1.32 -1.32 -1.54", "Cu 1.32 1.31 -1.55", "Cu -1.32 -1.32 -1.54", "Cu -1.32 1.31 -1.55"]}], "clean_slab_in_PBEsol": {"work_function_eV": 4.6, "atom_of_the_terrace": {"neighbours_within_3.0_ang": 8, "filled_d_states'_centre_relative_to_the_Fermi_level_eV": -2.42}, "atom_of_the_foot": {"neighbours_within_3.0_ang": 10, "filled_d_states'_centre_relative_to_the_Fermi_level_eV": -2.65}, "atom_of_the_edge": {"neighbours_within_3.0_ang": 7, "filled_d_states'_centre_relative_to_the_Fermi_level_eV": -2.4}}, "bulk_lattices_ang": {"r²SCAN+rVV10": {"a": 3.571}, "PBEsol": {"a": 3.57}, "RPBE": {"a": 3.677}}, "doubts": ["Some of these results are doubtful; see the notes after them."], "notes_on_the_results": {"doubts": ["The single points leave forces of up to 0.70 eV/Å in r²SCAN+rVV10, so relaxing further in that method would change the energy more than usual.", "In r²SCAN+rVV10 the guest's moment differs by up to 1.3 μB from that with which its site was relaxed, so the structure may not suit that state.", "In RPBE the guest's moment differs by up to 1.4 μB from that with which its site was relaxed, so the structure may not suit that state."]}, "run_times": ["r²SCAN+rVV10 fit of a bulk lattice, in VASP (1 atoms): 269 s on 16 vCPUs (AMD EPYC).", "PBEsol fit of a bulk lattice, in VASP (1 atoms): 50 s on 16 vCPUs (AMD EPYC).", "RPBE fit of a bulk lattice, in VASP (1 atoms): 55 s on 16 vCPUs (AMD EPYC).", "PBEsol relaxation of a slab, in VASP (27 atoms): 529 s on 16 vCPUs (AMD EPYC).", "PBEsol relaxation of a slab, in VASP, 5 runs (81 to 82 atoms): 3,509 to 5,373 s each on 32 vCPUs (AMD EPYC, Intel Xeon).", "PBEsol single point of a slab, in VASP, 7 runs (81 to 82 atoms): 746 to 1,701 s each on 32 vCPUs (AMD EPYC, Intel Xeon).", "r²SCAN+rVV10 single point of a slab, in VASP, 10 runs (81 to 82 atoms): 2,168 to 3,984 s each on 32 vCPUs (AMD EPYC, Intel Xeon).", "RPBE single point of a slab, in VASP, 5 runs (81 to 82 atoms): 1,849 to 2,626 s each on 32 vCPUs (AMD EPYC, Intel Xeon)."]}